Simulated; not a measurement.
{"property": "local vibrational modes of a defect", "host": "zinc-blende InP", "formula": "InP", "defect": "C on a site of P paired with Si on a site of In", "symbol": "C_P–Si_In", "charge": "0", "space_group_of_the_host": "F-43m", "series": ["Local modes of C on a site of P paired with another defect, in zinc-blende InP", "Local modes of C_P–Si_In in zinc-blende InP, by charge", "Local modes of C_P–Si_In(0) across hosts"], "method": "Every value is calculated by DFT, and not measured, in the plane-wave PAW program VASP 6.6.1, and is in the meta-GGA r²SCAN unless it's under another method's name. The cell has 64 sites, on the lattice of r²SCAN in our DFT code, with a shifted 2×2×2 k-mesh, a cutoff of 500 eV and the PAW files C_GW_new, In_d, P_GW and Si. Each run began with a rough one in PBEsol. The form and spin that it starts from were the lowest at this charge in HSE06, in a search of many sites, shapes and spins in our DFT code, on an earlier build, in which this charge is stable for some Fermi levels. That leaves out states whose carrier spreads into the host's bands. Such a search misses a lower form in about 4% of cases. r²SCAN relaxed that start, and moved each light atom (C#2 and Si#1) by ±0.02 Å along three axes. The other force constants began as the perfect supercell's in r²SCAN, with guessed springs for new bonds. Those that a local mode needs were then calculated, by further moves along it, until at least 95% of it lay along calculated moves. That analysis is by our own code. To compare methods, r²SCAN, the screened hybrid HSE06 and the GGAs PBEsol and RPBE were each set to relax the defect in a cell of 64 sites with one k-point, and to move it there along the highest of those modes, up to three (only the highest of a degenerate set), allowing for a small change in their shape. All keep that one lattice. Each method's own would change its values. There is no dispersion term, spin–orbit coupling, temperature or zero-point expansion of the lattice.", "lab_check": "For modes of heavier atoms, r²SCAN passed a check against 45 measured lines in semiconductors, with none in an oxide. It found no mode for one. Its harmonic values of the rest were 2.0% off on average and 9% at worst, and its changes between defects in one host were 8% off, with the right sign in 269 of the 270 that were over 3%. HSE06 was about 2% off, and PBEsol and RPBE 3 to 4% too low. Over both H and heavier atoms, 45 isotope shifts were 4.6% off. Most of the measured lines were read in abstracts, reviews and tables, and no mode in a gap of the host's bands was among them.", "known_error": "No larger cell was tried in this host. In silicon, a cell of this size with this k-mesh mostly gave wavenumbers up to 3% lower than one of 216 sites, and another structure for H beside Pt or Ag. Harder PAW files at 950 eV changed 115 defects' modes by 0.5% on average and 7% at most. Moving every atom changed three defects' by at most 0.2%. A mode near a band's edge can count as local in one cell and not in another, and one can be missed if it's weakly localised, above all in a gap, or if it lies mostly on a displaced neighbour. Under 1,000 cm⁻¹ HSE06's values, which come from its forces, are now and then rough. ", "definitions": "A local mode here lies outside the perfect crystal's phonon bands (over 1% above their top, or in a gap and 2.5% clear of them), and has at least 30% of its kinetic energy on the light atoms and their neighbours. The defect's other atoms may have modes of their own, which are given apart, and only where they were calculated and lie over 2% above the bands. The point group is that of the atoms within about 3 Å of the defect, to 0.05 Å. Modes that it makes degenerate are given as one, at their mean, since the cell's shape and its k-points can split them, and can lower the point group too. Wavenumbers are harmonic unless they're called anharmonic, and are for each element's commonest isotope. Whether a mode shows in infrared absorption or Raman scattering isn't calculated. A light atom's force constants and own wavenumbers are with every other atom held, along its three principal axes, and aren't lines of a spectrum. Its quartiles are those of the wavenumbers among which its kinetic energy along that axis is shared once all atoms move. Inside the host's bands these are rough, since they rest mostly on the perfect crystal's force constants, and are no sharp lines. A small v is a vacancy.", "notes": ["It may have further local modes, whose calculation didn't settle."], "structure_in_r²SCAN": {"shape": "One Si lies 0.33 Å from a 4-fold site of In, with 1 C at 1.89 Å and 3 P at 2.37 Å. One C lies 0.34 Å from a 4-fold site of P, with 1 Si at 1.89 Å and 3 In at 2.31 Å. Those two atoms are 1.89 Å apart.", "point_group": "C3v", "atoms_Å": {"Si#1": "0.000 0.000 0.000", "C#2": "-1.093 -1.094 1.093", "In#3": "-2.507 -2.506 -0.071", "In#4": "-2.506 0.071 2.506", "In#5": "0.071 -2.506 2.507", "P#6": "1.464 1.465 1.159", "P#7": "1.465 -1.159 -1.465", "P#8": "-1.159 1.465 -1.465"}, "largest_force_left_eV/Å": 0.007}, "electrons_in_r²SCAN": {"net_spin_μB": 0, "least_gap_within_one_spin_at_the_k_point_eV": 1.74, "energies_of_other_net_spins_above_it_unrelaxed_with_64_sites_and_one_k_point_eV": {"2 μB": 1.69}}, "top_of_the_host's_phonon_bands_in_r²SCAN": "341 cm⁻¹, from the force constants of a perfect cell of 216 sites. Those lack the long-range field of the longest longitudinal optical waves, which may lie higher, or in a gap. Without that field a gap among the optical bands can also close, and a mode in it then isn't listed.", "local_modes": [{"r²SCAN_wavenumber_cm⁻¹": 658, "degeneracy": 1, "lies": "93% above the host's phonon bands", "motion": "It's shared by Si#1 and C#2.", "shares_of_its_kinetic_energy": {"C#2": 0.8, "Si#1": 0.19}, "moves_for_a_longest_of_1": {"Si#1": "0.19 0.19 -0.19", "C#2": "-0.58 -0.58 0.58"}, "changes_of_bonds_with_those_moves": {"Si#1–C#2": 1.32, "C#2–In#4": -0.42, "C#2–In#3": -0.42, "C#2–In#5": -0.42, "Si#1–P#6": -0.14, "Si#1–P#7": -0.14, "Si#1–P#8": -0.14}, "direction_of_C#2's_move": "0° from a ⟨111⟩ direction", "isotopes_in_r²SCAN": [{"change": "¹³C in place of ¹²C at C#2", "wavenumber_cm⁻¹": 637, "shift_cm⁻¹": -20.6}, {"change": "³⁰Si in place of ²⁸Si at Si#1", "wavenumber_cm⁻¹": 653, "shift_cm⁻¹": -4.2}], "by_method_with_64_sites_and_one_k_point_cm⁻¹": {"r²SCAN": 663, "HSE06": 669, "PBEsol": 649, "RPBE": 663}, "methods'_range_as_%_of_their_mean": 3.1}, {"r²SCAN_wavenumber_cm⁻¹": 474, "degeneracy": 2, "split_in_this_cell_into_cm⁻¹": [474, 474], "lies": "39% above the host's phonon bands", "shares_of_its_kinetic_energy": {"C#2": 0.89, "Si#1": 0.06}, "isotopes_in_r²SCAN": [{"change": "¹³C in place of ¹²C at C#2", "wavenumber_cm⁻¹": 458, "shift_cm⁻¹": -16.5}, {"change": "³⁰Si in place of ²⁸Si at Si#1", "wavenumber_cm⁻¹": 473, "shift_cm⁻¹": -0.9}], "by_method_with_64_sites_and_one_k_point_cm⁻¹": {"r²SCAN": 484, "HSE06": 494, "PBEsol": 475, "RPBE": 479}, "methods'_range_as_%_of_their_mean": 4.0}, {"r²SCAN_wavenumber_cm⁻¹": 362, "degeneracy": 2, "split_in_this_cell_into_cm⁻¹": [363, 362], "lies": "6% above the host's phonon bands", "shares_of_its_kinetic_energy": {"Si#1": 0.5, "P#6": 0.15, "P#7": 0.13, "P#8": 0.09, "C#2": 0.04}, "isotopes_in_r²SCAN": [{"change": "¹³C in place of ¹²C at C#2", "wavenumber_cm⁻¹": 362, "shift_cm⁻¹": -0.7}, {"change": "³⁰Si in place of ²⁸Si at Si#1", "wavenumber_cm⁻¹": 356, "shift_cm⁻¹": -6.1}], "by_method_with_64_sites_and_one_k_point_cm⁻¹": {"r²SCAN": 365, "HSE06": 374, "PBEsol": 355, "RPBE": 370}, "methods'_range_as_%_of_their_mean": 5.3}, {"r²SCAN_wavenumber_cm⁻¹": 361, "degeneracy": 1, "lies": "6% above the host's phonon bands, but so near them that the longest longitudinal optical waves, which the cell lacks, may reach it", "shares_of_its_kinetic_energy": {"Si#1": 0.35, "P#8": 0.18, "P#7": 0.12, "C#2": 0.08, "P#6": 0.08}, "moves_for_a_longest_of_1": {"Si#1": "-0.34 -0.57 0.75", "C#2": "-0.32 -0.42 0.50", "In#3": "0.05 0.05 0.03", "In#4": "0.05 -0.04 -0.05", "In#5": "-0.04 0.06 -0.06", "P#6": "0.28 0.32 -0.14", "P#7": "0.33 0.06 -0.42", "P#8": "-0.04 0.46 -0.50"}, "changes_of_bonds_with_those_moves": {"Si#1–C#2": -0.24, "C#2–In#4": -0.37, "C#2–In#3": -0.28, "C#2–In#5": -0.5, "Si#1–P#6": 0.51, "Si#1–P#7": 0.83, "Si#1–P#8": 1.26}, "direction_of_Si#1's_move": "17° from a ⟨111⟩ direction", "isotopes_in_r²SCAN": [{"change": "¹³C in place of ¹²C at C#2", "wavenumber_cm⁻¹": 360, "shift_cm⁻¹": -1.2}, {"change": "³⁰Si in place of ²⁸Si at Si#1", "wavenumber_cm⁻¹": 357, "shift_cm⁻¹": -4.0}]}, {"r²SCAN_wavenumber_cm⁻¹": 229, "degeneracy": 1, "lies": "in the gap between the host's phonon bands, from 179 to 295 cm⁻¹", "shares_of_its_kinetic_energy": {"Si#1": 0.27, "P#7": 0.17, "P#6": 0.14, "P#8": 0.14, "C#2": 0.06, "In#4": 0.04, "In#3": 0.03, "In#5": 0.03}, "moves_for_a_longest_of_1": {"Si#1": "0.62 0.51 -0.59", "C#2": "0.43 0.40 -0.42", "In#3": "-0.11 -0.11 -0.04", "In#4": "-0.12 0.04 0.12", "In#5": "0.04 -0.11 0.11", "P#6": "0.49 0.46 -0.13", "P#7": "0.54 0.08 -0.52", "P#8": "0.15 0.45 -0.47"}, "changes_of_bonds_with_those_moves": {"Si#1–C#2": 0.28, "C#2–In#4": 0.49, "C#2–In#3": 0.45, "C#2–In#5": 0.44, "Si#1–P#6": 0.11, "Si#1–P#7": 0.12, "Si#1–P#8": 0.12}, "direction_of_Si#1's_move": "5° from a ⟨111⟩ direction", "isotopes_in_r²SCAN": [{"change": "¹³C in place of ¹²C at C#2", "wavenumber_cm⁻¹": 228, "shift_cm⁻¹": -0.6}, {"change": "³⁰Si in place of ²⁸Si at Si#1", "wavenumber_cm⁻¹": 227, "shift_cm⁻¹": -2.2}]}, {"r²SCAN_wavenumber_cm⁻¹": 222, "degeneracy": 2, "split_in_this_cell_into_cm⁻¹": [223, 221], "lies": "in the gap between the host's phonon bands, from 179 to 295 cm⁻¹", "shares_of_its_kinetic_energy": {"Si#1": 0.28, "P#8": 0.16, "P#6": 0.15, "P#7": 0.14}, "isotopes_in_r²SCAN": [{"change": "³⁰Si in place of ²⁸Si at Si#1", "wavenumber_cm⁻¹": 220, "shift_cm⁻¹": -2.2}]}], "light_atoms_in_r²SCAN": [{"atom": "C#2", "neighbours_Å": {"Si#1": 1.894, "In#4": 2.312, "In#3": 2.313, "In#5": 2.313}, "principal_axes": [{"axis": "-0.58 -0.58 0.58", "force_constant_eV/Å²": 16.0, "own_wavenumber_cm⁻¹": 603, "quartiles_cm⁻¹": [660, 660, 660]}, {"axis": "0.14 0.63 0.77", "force_constant_eV/Å²": 9.25, "own_wavenumber_cm⁻¹": 458, "quartiles_cm⁻¹": [470, 470, 470]}, {"axis": "-0.80 0.52 -0.28", "force_constant_eV/Å²": 9.23, "own_wavenumber_cm⁻¹": 457, "quartiles_cm⁻¹": [470, 470, 470]}]}, {"atom": "Si#1", "neighbours_Å": {"C#2": 1.894, "P#6": 2.373, "P#7": 2.373, "P#8": 2.374}, "principal_axes": [{"axis": "-0.58 -0.58 0.58", "force_constant_eV/Å²": 15.9, "own_wavenumber_cm⁻¹": 393, "quartiles_cm⁻¹": [230, 360, 360]}, {"axis": "-0.73 0.68 -0.05", "force_constant_eV/Å²": 10.4, "own_wavenumber_cm⁻¹": 318, "quartiles_cm⁻¹": [220, 360, 360]}, {"axis": "0.36 0.45 0.81", "force_constant_eV/Å²": 10.4, "own_wavenumber_cm⁻¹": 318, "quartiles_cm⁻¹": [220, 360, 360]}]}], "bonds_by_method_with_64_sites_and_one_k_point_Å": {"Si#1–C#2": {"r²SCAN": 1.895, "HSE06": 1.898, "PBEsol": 1.903, "RPBE": 1.898}}, "host_crystal": {"primitive_cell_Å": ["2.9534 -2.9534 0.0000", "-2.9534 0.0000 -2.9533", "2.9534 2.9534 0.0000"], "supercell_matrices": {"64 sites": [[-2, -4, -2], [-2, 0, 2], [-2, 0, -2]]}}, "run_times": ["r²SCAN relaxation, force constants and local modes, in VASP, in the small cell, on a 2×2×2 k-mesh (64 atoms): 22,929 s on 32 vCPUs (AMD EPYC).", "r²SCAN relaxation and displacements, in VASP, in the small cell (64 atoms): 1,634 s on 16 vCPUs (AMD EPYC).", "HSE06 relaxation and displacements, in VASP, in the small cell (64 atoms): 3,883 s on 32 vCPUs (AMD EPYC).", "PBEsol relaxation and displacements, in VASP, in the small cell (64 atoms): 482 s on 16 vCPUs (Intel Xeon).", "RPBE relaxation and displacements, in VASP, in the small cell (64 atoms): 624 s on 16 vCPUs (AMD EPYC).", "r²SCAN single point at another spin, in VASP, in the small cell (64 atoms): 426 s on 16 vCPUs (AMD EPYC)."]}